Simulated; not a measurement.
{"formula": "Ca2PdSn", "space_group": "Amm2", "property": "Bader charges", "method": {"name": "r²SCAN, with Bader's analysis of the density", "program": "our DFT code", "known_error": "In our tests on over 100 crystals, our DFT code's and VASP's mean charges of an element differed by 0.01 e in the median, and by about 0.3 e at most, in perchlorates, where our DFT code's match a calculation with all the electrons."}, "notes": ["A Bader charge is not an oxidation state: in a salt it's usually smaller, and in an alloy it also counts how the atoms share the space.", "Our own script averages the atoms' charges, and gives any maximum of the density on a bond between two like atoms of a non-metal or metalloid to those atoms.", "Electrons between the atoms, as in an electride, count as an atom's unless the density has a maximum there.", "The values leave out spin–orbit coupling."], "values": {"mean_charges_e": {"Ca": 1.36, "Pd": -1.5, "Sn": -1.22}, "mean_basin_volumes_Å3": {"Ca": 16.2, "Pd": 37.1, "Sn": 41.4}}, "structure": {"cell": {"a": 4.383, "b": 4.708, "c": 10.747}, "sites": [["Ca", "2a", 0, 0, 0], ["Ca", "2b", 0.5, 0, 0.2845], ["Pd", "2a", 0, 0, 0.7192], ["Sn", "2b", 0.5, 0, 0.5823]], "relaxed_in": "r²SCAN", "starting_structure": "a guess, made by putting other elements into a known structure and scaling its cell"}, "ground_state": {"method": "r²SCAN", "program": "our DFT code", "energy_above_hull_meV_per_atom": 128, "magnetic_order": "none"}, "run_times": {"this_property": ["Our DFT code, r²SCAN single point with Bader charges (4 atoms, 2,000 k-points): 47 s on 4 vCPUs (AMD EPYC)."]}}